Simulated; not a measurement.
{"material": "I-43d Bi₄Si₃O₁₂(110) on I-42d CuBS₂(101)", "family": "junctions of semiconductors and insulators", "design": {"substrate": "CuBS2", "film": "Bi4Si3O12", "fit": 1}, "method": "One abrupt interface between two stoichiometric slabs in vacuum, at 0 K, with the film strained to the substrate. Indices are on the axes of each space group's standard setting. Each crystal was relaxed beforehand in r²SCAN+rVV10 in VASP. The learned potential PET-MAD ranked its faces and endings, and with D3 chose the arrangement, and but for magnetic metals and some other magnets set the film's thinning and inner displacements and each slab's far face, which DFT holds as they are. r²SCAN+rVV10 in our DFT code (PAW, 480 eV, dipole correction) relaxed up to 6 Å on each side of the interface, and the same atoms of each slab alone, for up to three pairs of endings. The values are those of the pair with the highest work of separation less the cost of its two cuts, which is the potential's less what the bare slabs gain in DFT. Band edges are those of the unstrained bulk crystals in HSE06, plus any spin–orbit shift, lined up by the atoms' potentials in each slab's middle, and followed to the interface along any field there. The spin–orbit shifts of Bi₄Si₃O₁₂ are HSE06's own, on that build. They're how far the whole zone's edges move, against the mean potential, when the coupling is turned on. The spin–orbit shifts of CuBS₂ are from r²SCAN in VASP.", "check_against_measurements": {"summary": "The valence offsets were compared with published measurements on 103 pairs, whatever face was measured, and the conduction offsets on 40, many of them derived from measured gaps. They were 0.91 and 0.93 eV off (root mean square). Half of the valence offsets were within 0.38 eV, but 19 missed by over 1 eV, and the worst by 3.9 eV. Sorted afterwards, those with a face that is said to be made neutral by a partly filled plane, or with a warning of a field, did no better than predicting no change, and those with a gap of over 6 eV were about 1.2 eV off. The work and the dipole are unchecked. About a fifth of the library was added after this comparison: most of its magnets, ordered alloys and semimetals, every crystal of over 24 atoms, and those with Pr, Nd or a noble gas.", "properties": {"valence offset": {"bar": "missed, with a mean error in a change of 0.92 eV, against a bar of 0.35 and 1.76 for predicting no change", "least_change_taken_as_resolved": "0.95 eV"}, "conduction offset": {"bar": "missed, with a mean error in a change of 0.70 eV, against a bar of 0.35 and 1.42 for predicting no change", "least_change_taken_as_resolved": "0.95 eV"}}}, "known_limit": "Our DFT code often warns that a k-mesh, which is shifted off Γ, lacks the crystal's symmetry. For 107 bulk crystals with that warning, the HSE06 gaps were within 0.1 eV of VASP's. Its effect on the slabs is untested.", "warnings": ["Only those faces of Bi₄Si₃O₁₂ that have small cells were tried, so it may have one of lower energy.", "Nothing tests how far the two crystals would react in time, or whether this interface could be grown. Other faces, endings or oxygen contents can give very different values."], "caution": "Some of these results are doubtful; see the notes after them.", "substrate": {"formula": "CuBS2", "space_group": "I-42d", "lattice_lengths_A": [4.974, 4.974, 9.012], "face": "(101)", "cells_in_the_ending": 1, "outer_planes_before_relaxing": "S, B at 0.3 Å, S at 0.9 Å, B at 1.4 Å", "on_the_relaxed_bare_face": "each element's outermost atom lies at a depth of 0.0 Å for S, 0.8 Å for B and 2.4 Å for Cu", "hse06_gap_eV": 2.74, "r2scan_rvv10_gap_without_spin_orbit_coupling_eV": 1.91, "spin_orbit_coupling_included": true, "bare_ionisation_energy_eV": 6.38, "bare_electron_affinity_eV": 3.64}, "film": {"formula": "Bi4Si3O12", "space_group": "I-43d", "lattice_lengths_A": [10.239, 10.239, 10.239], "face": "(110)", "cells_in_the_ending": 1, "outer_planes_before_relaxing": "O, Bi at 0.6 Å, O at 1.1 Å, BiSiO₂ at 1.7 Å (the cut goes through a plane of Bi₂, and leaves it partly filled, with Bi)", "on_the_relaxed_bare_face": "each element's outermost atom lies at a depth of 0.0 Å for O, 0.7 Å for Bi and 1.3 Å for Si", "note": "The lattice lengths are the unstrained crystal's, and the bare levels the strained film's.", "hse06_gap_eV": 4.69, "r2scan_rvv10_gap_without_spin_orbit_coupling_eV": 4.54, "spin_orbit_coupling_included": true, "bare_ionisation_energy_eV": 7.21, "bare_electron_affinity_eV": 2.52}, "fit": "1 cell of Bi₄Si₃O₁₂(110) on 3 of CuBS₂(101), with [1-1-1] along [1-3-1], in 76.8 Å² and 215 atoms; the film is strained by +3.1% and +0.5% in the plane and −0.7% along its normal", "values": {"valence_offset_eV": -1.63, "conduction_offset_eV": 0.33, "work_of_separation_J_per_m2": 0.87, "shortest_distance_across_A": 1.37, "interface_dipole_eV": -0.8, "alignment": "straddling (type I), with the lower conduction edge in CuBS₂ and the higher valence edge in CuBS₂"}, "standard_errors": {"work_of_separation_J_per_m2": 0.02, "valence_offset_eV": 0.21, "conduction_offset_eV": 0.21, "interface_dipole_eV": 0.18, "shortest_distance_across_A": 0.27}, "definitions": {"valence_offset_eV": "The film's valence edge less the substrate's.", "conduction_offset_eV": "The film's conduction edge less the substrate's.", "work_of_separation_J_per_m2": "The energy to part the interface into two relaxed slabs, with the film still strained.", "shortest_distance_across_A": "The shortest distance between an atom of the substrate and one of the film.", "interface_dipole_eV": "How far joining raises the film's levels against the substrate's, from where a common vacuum level puts them.", "standard_errors": "Rough allowances for tied endings, a field in a slab, charge in r²SCAN's bands or a semimetal's gap on the k-mesh. They aren't statistical, and leave out the method's own error."}, "search": ["the learned potential PET-MAD, with D3's dispersion, relaxed 64 placings of 2 pairs of endings, and has a work of separation of 0.85 J/m² for this one", "CuBS₂ ends, before relaxing and in one cell of its face, in S, B at 0.3 Å, S at 0.9 Å, B at 1.4 Å", "Bi₄Si₃O₁₂ ends, before relaxing and in one cell of its face, in O, Bi at 0.6 Å, O at 1.1 Å, BiSiO₂ at 1.7 Å (the cut goes through a plane of Bi₂, and leaves it partly filled, with Bi)"], "other_endings": ["in the same DFT with CuBS₂ ending in Cu, S at 0.5 Å, Cu at 1.1 Å, S at 1.9 Å, which ranks 0.04 J/m² behind: valence offset −2.04 eV, conduction offset −0.09 eV, dipole −0.43 eV and work of separation 0.83 J/m², with a bare ionisation energy of 5.60 eV for CuBS₂ and O–Cu nearest across (its joined cell's furthest atom, of O, moved 1.01 Å; less sure, for a rearranged bare slab)", "another pair of endings ties with the first, in this ranking or in the potential's alone, so its values could have come first"], "bonding": "shortest distance across 1.37 Å (O–B, the film's atom first); contacts within 1.17 times their covalent radii and 0.7 Å of both atoms' shortest: O–B 1.3 per nm² at 1.37 Å, Bi–S 1.3 per nm² at 2.84 Å", "structure": {"cell_A": [[7.462, 5.147, 0.0], [-7.462, 5.147, 0.0], [0.0, 0.0, 53.76]], "symbols": "Cu S Cu S B S B S Cu S Cu S B S B S Cu S Cu S B S B S Cu S Cu S B S B S Cu S Cu S B S B S Cu S Cu S B S B S Cu S Cu S B S B S Cu S Cu S B S B S Cu S Cu S B S B S Cu S Cu S B S B S Cu S Cu S B S B S Cu S Cu S B S B S Cu S Cu S B S B S Cu S Cu S B S B S Cu S Cu S B S B S O Bi O Si O O Bi O O Si O O Bi O O Si O O Bi Bi O O Si O O Bi O O Si O O Bi O O Si O O Bi Bi O O Si O O Bi O O Si O O Bi O O Si O O Bi Bi O O Si O O Bi O O Si O O Bi O O Si O O Bi Bi O O Si O O Bi O O Si O O Bi O O Si O Bi O", "substrate_atoms": 120, "positions_from_the_learned_potential_A": [[0.09, 9.1, 6.88], [-5.62, 5.09, 6.72], [2.73, 6.36, 7.7], [-3.78, 3.14, 8.25], [-5.02, 4.65, 8.49], [0.98, 6.22, 9.06], [0.01, 7.81, 9.62], [1.23, 9.27, 9.93], [2.47, 5.84, 10.71], [-0.97, 7.41, 11.25], [-4.97, 3.85, 11.79], [1.24, 5.57, 12.57], [-0.0, 7.03, 12.88], [0.98, 8.61, 13.43], [0.0, 10.2, 13.97], [-1.24, 6.52, 14.28], [2.49, 8.23, 15.06], [-3.47, 4.67, 15.6], [0.0, 6.26, 16.15], [1.24, 7.97, 16.92], [-0.0, 9.43, 17.24], [-1.51, 5.87, 17.78], [2.49, 7.46, 18.33], [-3.73, 3.77, 18.64], [0.0, 5.49, 19.41], [1.51, 7.07, 19.96], [0.0, 8.66, 20.5], [-1.24, 5.23, 21.28], [2.49, 6.69, 21.59], [-3.99, 3.13, 22.14], [-4.99, 4.72, 22.68], [1.24, 6.17, 22.99], [0.01, 7.88, 23.82], [-5.96, 4.35, 24.32], [2.44, 5.86, 24.88], [-1.33, 7.57, 25.62], [-5.01, 3.99, 26.0], [0.97, 5.52, 26.59], [0.27, 7.23, 26.44], [1.21, 8.54, 27.29], [2.57, 3.95, 6.88], [4.33, 5.09, 6.72], [-2.25, 6.36, 7.7], [-1.3, 8.28, 8.25], [4.93, 4.65, 8.49], [-3.99, 6.22, 9.06], [2.5, 2.66, 9.62], [3.72, 4.13, 9.93], [-2.5, 5.84, 10.71], [1.51, 2.26, 11.25], [4.97, 3.85, 11.79], [-3.73, 5.57, 12.57], [2.49, 1.88, 12.88], [3.47, 3.47, 13.43], [2.49, 5.06, 13.97], [1.24, 1.37, 14.28], [-2.49, 8.23, 15.06], [6.48, 4.67, 15.6], [-4.97, 6.26, 16.15], [3.73, 2.82, 16.92], [2.49, 4.28, 17.24], [0.98, 0.72, 17.78], [-2.49, 7.46, 18.33], [-1.24, 8.92, 18.64], [-4.97, 5.49, 19.41], [-3.47, 7.07, 19.96], [2.49, 3.51, 20.5], [-6.22, 5.23, 21.28], [-2.49, 6.69, 21.59], [-1.51, 8.28, 22.14], [4.98, 4.73, 22.69], [-3.73, 6.17, 22.98], [2.56, 2.76, 23.7], [4.02, 4.35, 24.33], [-2.58, 5.85, 24.89], [1.25, 2.55, 25.47], [4.95, 4.01, 26.0], [-4.07, 5.55, 26.55], [2.34, 2.12, 27.0], [3.77, 3.43, 27.38], [-2.4, 3.95, 6.88], [-0.65, 5.09, 6.72], [0.24, 1.21, 7.7], [1.19, 3.14, 8.25], [-0.05, 4.65, 8.49], [-1.5, 1.08, 9.06], [-2.48, 2.66, 9.62], [-1.25, 4.13, 9.93], [-0.01, 0.7, 10.71], [4.0, 7.41, 11.25], [-0.0, 3.85, 11.79], [6.22, 5.57, 12.57], [-2.49, 1.88, 12.88], [-1.51, 3.47, 13.43], [-2.49, 5.06, 13.97], [3.73, 6.52, 14.28], [-0.0, 3.08, 15.06], [1.51, 4.67, 15.6], [4.97, 6.26, 16.15], [-1.24, 2.82, 16.92], [-2.49, 4.28, 17.24], [3.47, 5.87, 17.78], [-0.0, 2.31, 18.33], [1.24, 3.77, 18.64], [4.97, 5.49, 19.41], [-0.98, 1.93, 19.96], [-2.49, 3.51, 20.5], [3.73, 5.23, 21.28], [-0.0, 1.54, 21.59], [0.98, 3.13, 22.14], [-0.01, 4.72, 22.66], [-1.23, 1.02, 23.0], [-2.48, 2.73, 23.81], [-0.99, 4.37, 24.27], [-0.05, 0.78, 24.94], [3.67, 7.57, 25.63], [0.02, 3.98, 25.86], [5.97, 5.52, 26.67], [-2.21, 2.07, 26.47], [-1.2, 3.43, 27.2], [-1.53, 6.98, 47.04], [-3.47, 5.86, 46.29], [-3.6, 3.8, 46.05], [-0.65, 6.62, 45.74], [0.67, 5.67, 45.84], [-1.82, 5.73, 44.94], [6.13, 4.96, 45.4], [-2.19, 1.72, 45.14], [1.3, 2.89, 44.92], [-3.34, 2.81, 44.79], [-0.28, 7.95, 44.84], [2.72, 7.21, 44.38], [1.95, 4.97, 44.4], [-4.42, 6.12, 44.24], [-6.98, 5.45, 44.41], [1.5, 1.57, 44.03], [4.98, 4.46, 43.72], [-2.86, 3.59, 43.43], [-2.56, 5.67, 42.81], [1.07, 8.32, 43.16], [0.81, 6.03, 42.67], [1.14, 1.87, 42.48], [5.09, 3.88, 42.19], [3.95, 2.75, 41.97], [-0.89, 8.38, 41.94], [-1.47, 2.17, 41.92], [-0.87, 4.27, 41.68], [-4.16, 5.14, 41.43], [0.43, 5.17, 41.28], [4.89, 5.12, 41.14], [1.71, 4.29, 40.86], [2.28, 2.19, 40.68], [1.7, 8.42, 40.63], [-3.17, 2.68, 40.62], [-4.26, 3.88, 40.41], [-0.31, 1.92, 40.09], [-0.03, 6.08, 40.01], [-0.18, 8.2, 39.5], [3.55, 5.62, 39.5], [3.7, 3.51, 38.99], [-4.04, 4.49, 38.91], [-0.53, 1.31, 38.6], [-6.9, 5.26, 38.38], [5.43, 5.85, 38.37], [-1.45, 4.76, 38.32], [-2.02, 6.86, 38.13], [1.16, 7.7, 37.86], [-3.32, 7.75, 37.71], [-0.34, 2.54, 37.55], [-4.62, 6.86, 37.28], [-5.18, 4.76, 37.09], [2.86, 5.84, 37.04], [0.26, 5.26, 37.03], [1.35, 6.46, 36.82], [-2.61, 4.5, 36.5], [4.58, 3.51, 36.41], [4.73, 5.62, 35.91], [1.0, 3.05, 35.91], [0.85, 0.93, 35.4], [1.13, 7.07, 35.32], [-2.38, 3.89, 35.0], [-3.47, 2.69, 34.79], [-0.88, 3.27, 34.78], [-1.45, 7.34, 34.73], [-0.89, 9.44, 34.54], [3.45, 5.13, 34.16], [-7.05, 5.16, 34.13], [-2.55, 5.15, 33.99], [-5.74, 4.29, 33.71], [2.3, 7.32, 33.49], [1.71, 3.27, 33.42], [-3.16, 7.82, 33.42], [3.21, 3.87, 33.15], [-0.3, 7.1, 32.93], [0.01, 0.89, 32.77], [-0.21, 3.13, 32.27], [-3.97, 5.62, 32.44], [-3.69, 3.52, 31.96], [3.41, 4.36, 31.61], [-0.61, 6.61, 31.41], [0.48, 5.39, 31.13], [-2.05, 5.81, 31.25], [6.36, 4.86, 31.09], [-1.88, 1.88, 30.93], [1.12, 2.74, 30.58], [-3.28, 2.68, 30.61], [-0.6, 7.85, 30.39], [2.95, 6.84, 30.3], [2.2, 4.93, 29.96], [-4.45, 6.13, 30.03], [-7.02, 5.41, 29.82], [1.49, 1.46, 29.65], [-3.08, 3.68, 29.36], [-2.62, 5.65, 29.03], [1.56, 1.99, 28.12]], "relaxed_positions_A": [[0.09, 9.1, 6.88], [-5.62, 5.09, 6.72], [2.73, 6.36, 7.7], [-3.78, 3.14, 8.25], [-5.02, 4.65, 8.49], [0.98, 6.22, 9.06], [0.01, 7.81, 9.62], [1.23, 9.27, 9.93], [2.47, 5.84, 10.71], [-0.97, 7.41, 11.25], [-4.97, 3.85, 11.79], [1.24, 5.57, 12.57], [0.0, 7.03, 12.88], [0.98, 8.61, 13.43], [0.0, 10.2, 13.97], [-1.24, 6.52, 14.28], [2.49, 8.23, 15.06], [-3.47, 4.67, 15.6], [0.0, 6.26, 16.15], [1.24, 7.97, 16.92], [0.0, 9.43, 17.24], [-1.51, 5.87, 17.78], [2.49, 7.46, 18.33], [-3.73, 3.77, 18.64], [0.0, 5.49, 19.41], [1.51, 7.07, 19.96], [0.0, 8.66, 20.5], [-1.24, 5.23, 21.28], [2.49, 6.69, 21.59], [-3.99, 3.13, 22.14], [-4.99, 4.72, 22.69], [1.24, 6.17, 23.0], [-0.02, 7.88, 23.82], [-5.96, 4.34, 24.32], [2.45, 5.87, 24.89], [-1.33, 7.58, 25.62], [-5.01, 3.97, 26.0], [0.97, 5.52, 26.59], [0.26, 7.23, 26.44], [1.21, 8.54, 27.3], [2.57, 3.95, 6.88], [4.33, 5.09, 6.72], [-2.25, 6.36, 7.7], [-1.3, 8.28, 8.25], [4.93, 4.65, 8.49], [-3.99, 6.22, 9.06], [2.5, 2.66, 9.62], [3.72, 4.13, 9.93], [-2.5, 5.84, 10.71], [1.51, 2.26, 11.25], [4.97, 3.85, 11.79], [-3.73, 5.57, 12.57], [2.49, 1.88, 12.88], [3.47, 3.47, 13.43], [2.49, 5.06, 13.97], [1.24, 1.37, 14.28], [-2.49, 8.23, 15.06], [6.48, 4.67, 15.6], [-4.97, 6.26, 16.15], [3.73, 2.82, 16.92], [2.49, 4.28, 17.24], [0.98, 0.72, 17.78], [-2.49, 7.46, 18.33], [-1.24, 8.92, 18.64], [-4.97, 5.49, 19.41], [-3.47, 7.07, 19.96], [2.49, 3.51, 20.5], [-6.22, 5.23, 21.28], [-2.49, 6.69, 21.59], [-1.51, 8.28, 22.14], [4.98, 4.73, 22.69], [-3.73, 6.17, 22.99], [2.55, 2.77, 23.7], [4.01, 4.35, 24.32], [-2.58, 5.87, 24.9], [1.25, 2.54, 25.48], [4.95, 4.01, 25.99], [-4.08, 5.54, 26.54], [2.32, 2.11, 27.0], [3.78, 3.42, 27.38], [-2.4, 3.95, 6.88], [-0.65, 5.09, 6.72], [0.24, 1.21, 7.7], [1.19, 3.14, 8.25], [-0.05, 4.65, 8.49], [-1.5, 1.08, 9.06], [-2.48, 2.66, 9.62], [-1.25, 4.13, 9.93], [-0.01, 0.7, 10.71], [4.0, 7.41, 11.25], [0.0, 3.85, 11.79], [6.22, 5.57, 12.57], [-2.49, 1.88, 12.88], [-1.51, 3.47, 13.43], [-2.49, 5.06, 13.97], [3.73, 6.52, 14.28], [0.0, 3.08, 15.06], [1.51, 4.67, 15.6], [4.97, 6.26, 16.15], [-1.24, 2.82, 16.92], [-2.49, 4.28, 17.24], [3.47, 5.87, 17.78], [0.0, 2.31, 18.33], [1.24, 3.77, 18.64], [4.97, 5.49, 19.41], [-0.98, 1.93, 19.96], [-2.49, 3.51, 20.5], [3.73, 5.23, 21.28], [0.0, 1.54, 21.59], [0.98, 3.13, 22.14], [-0.01, 4.72, 22.67], [-1.23, 1.02, 23.01], [-2.5, 2.73, 23.81], [-1.0, 4.37, 24.28], [-0.02, 0.78, 24.93], [3.67, 7.58, 25.62], [0.02, 3.97, 25.86], [5.98, 5.53, 26.64], [-2.22, 2.08, 26.46], [-1.2, 3.43, 27.22], [-1.54, 6.95, 47.01], [-3.48, 5.84, 46.27], [-3.61, 3.78, 46.03], [-0.66, 6.59, 45.72], [0.66, 5.65, 45.82], [-1.83, 5.7, 44.92], [6.12, 4.94, 45.38], [-2.2, 1.69, 45.12], [1.28, 2.86, 44.9], [-3.35, 2.78, 44.77], [-0.29, 7.92, 44.82], [2.71, 7.18, 44.36], [1.94, 4.94, 44.38], [-4.43, 6.09, 44.22], [-6.99, 5.42, 44.39], [1.49, 1.54, 44.01], [4.97, 4.43, 43.7], [-2.87, 3.57, 43.41], [-2.57, 5.64, 42.79], [1.06, 8.29, 43.14], [0.8, 6.01, 42.65], [1.13, 1.85, 42.45], [5.08, 3.86, 42.17], [3.94, 2.72, 41.95], [-0.9, 8.35, 41.92], [-1.48, 2.14, 41.9], [-0.88, 4.24, 41.66], [-4.17, 5.11, 41.41], [0.42, 5.14, 41.26], [4.88, 5.09, 41.12], [1.7, 4.26, 40.84], [2.27, 2.16, 40.66], [1.69, 8.39, 40.61], [-3.18, 2.65, 40.6], [-4.27, 3.86, 40.39], [-0.32, 1.89, 40.07], [-0.04, 6.06, 39.99], [-0.19, 8.17, 39.48], [3.54, 5.6, 39.48], [3.69, 3.48, 38.97], [-4.05, 4.46, 38.89], [-0.54, 1.28, 38.58], [-6.91, 5.23, 38.36], [5.42, 5.82, 38.35], [-1.46, 4.74, 38.3], [-2.03, 6.83, 38.11], [1.15, 7.67, 37.84], [-3.33, 7.73, 37.69], [-0.35, 2.52, 37.53], [-4.63, 6.84, 37.26], [-5.19, 4.73, 37.07], [2.85, 5.81, 37.02], [0.25, 5.23, 37.01], [1.34, 6.43, 36.8], [-2.62, 4.47, 36.48], [4.56, 3.48, 36.39], [4.72, 5.59, 35.89], [0.99, 3.02, 35.89], [0.84, 0.91, 35.38], [1.12, 7.04, 35.3], [-2.39, 3.86, 34.98], [-3.48, 2.66, 34.76], [-0.89, 3.24, 34.76], [-1.46, 7.31, 34.71], [-0.9, 9.41, 34.52], [3.44, 5.09, 34.17], [-7.06, 5.13, 34.11], [-2.56, 5.12, 33.97], [-5.75, 4.25, 33.69], [2.29, 7.3, 33.47], [1.69, 3.24, 33.41], [-3.16, 7.78, 33.41], [3.2, 3.83, 33.15], [-0.31, 7.06, 32.91], [-0.02, 0.86, 32.76], [-0.21, 3.1, 32.24], [-3.95, 5.59, 32.39], [-3.67, 3.48, 31.96], [3.4, 4.33, 31.61], [-0.61, 6.58, 31.39], [0.47, 5.37, 31.1], [-2.05, 5.76, 31.23], [6.36, 4.83, 31.06], [-1.86, 1.87, 30.88], [1.13, 2.69, 30.6], [-3.28, 2.65, 30.59], [-0.62, 7.82, 30.38], [2.95, 6.79, 30.33], [2.21, 4.89, 29.95], [-4.42, 6.12, 30.0], [-6.97, 5.35, 29.86], [1.51, 1.43, 29.65], [-3.13, 3.66, 29.34], [-2.61, 5.61, 28.97], [1.54, 1.97, 28.12]], "largest_force_eV_per_A": 0.026}, "notes_on_the_results": {"warnings": ["Bi₄Si₃O₁₂'s bare levels, and so the dipole, are those of its partly filled plane, and may be far from a real surface's. So may the line-up, where the crystals hardly bond.", "Alone, the slab of Bi₄Si₃O₁₂ has rearranged, moving an atom of O by 1.2 Å. Its bare levels are that slab's, and the work is measured against it.", "The comparison with measurements had no search of the whole zone, and took every spin–orbit shift from r²SCAN, so it doesn't test how the edges of Bi₄Si₃O₁₂ are found here."]}, "run_times": ["structure search with the learned potential PET-MAD and D3 (215 atoms): 981 s on 16 vCPUs (AMD EPYC).", "r²SCAN+rVV10 potentials and edges of a bulk crystal in our DFT code, 2 runs (8 to 38 atoms): 5 to 25 s each on 16 vCPUs (AMD EPYC).", "HSE06 band edges of a bulk crystal in our DFT code (8 atoms): 9 s on 16 vCPUs (AMD EPYC).", "HSE06 band edges of a bulk crystal in our DFT code (38 atoms): 42 s on 60 vCPUs (AMD EPYC).", "r²SCAN+rVV10 relaxation of a slab in our DFT code, 5 runs (95 to 215 atoms): 70 to 852 s each on 16 vCPUs (Intel Xeon).", "r²SCAN+rVV10 single point of a slab in our DFT code, 2 runs (215 atoms): 324 to 347 s each on 60 vCPUs (Intel Xeon).", "r²SCAN+rVV10 single point of a slab in our DFT code, 3 runs (95 to 120 atoms): 151 to 267 s each on 16 vCPUs (Intel Xeon).", "HSE06 band edges of CuBS₂, at listed points and over the zone, in our DFT code (8 atoms): 13 s on 16 vCPUs (Intel Xeon).", "HSE06 band edges of Bi₄Si₃O₁₂, at listed points and over the zone, in our DFT code (38 atoms): 83 s on 16 vCPUs (Intel Xeon).", "HSE06 band edges of Bi₄Si₃O₁₂ over the zone, without and with spin–orbit coupling, each started from r²SCAN, in our DFT code (38 atoms): 3,776 s on 16 vCPUs (Intel Xeon)."]}